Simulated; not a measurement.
{"formula": "Sr2Pt3Cu", "space_group": "R-3m", "property": "plasma frequency and Fermi velocity", "method": {"name": "r²SCAN", "program": "The DFT code and BoltzTraP2 26.3.1", "known_error": "In our tests on 28 metals, its plasma frequencies missed the measured ones by 13% in the median and were mostly too high, most of all in the magnets Fe and FeSn, at 1.7 and 2.6 times the measured."}, "notes": ["BoltzTraP2 interpolated the bands from 489 irreducible k-points. The sums over the Fermi surface are at 300 K, without spin–orbit coupling. The plasma frequency is Drude's, unscreened. All electrons are taken to have one mean free path λ, which isn't calculated. Correlations that make electrons heavier are left out."], "structure": {"cell": {"a": 5.595, "c": 12.919}, "sites": [["Sr", "6c", 0, 0, 0.3749], ["Pt", "9d", 0.5, 0, 0.5], ["Cu", "3a", 0, 0, 0]], "relaxed_in": "r²SCAN", "starting_structure": "a guess, made by putting other elements into another crystal's structure, and relaxing or resizing it with learned potentials"}, "values": {"plasma_frequency_eV": 4.18, "rms_fermi_velocity_1e5_m_per_s": 5.17, "resistivity_times_mean_free_path_1e-16_ohm_m2": 15.7, "lowest_plasma_frequency_eV": 3.95, "highest_plasma_frequency_eV": 4.28, "resistivity_times_mean_free_path_along_best_axis_1e-16_ohm_m2": 15.2, "resistivity_times_mean_free_path_along_worst_axis_1e-16_ohm_m2": 16.6}, "ground_state": {"method": "r²SCAN", "program": "dft", "energy_above_hull_meV_per_atom": 9, "magnetic_order": "none"}, "notes_on_the_results": {"notes": ["The plasma frequency is 4.28 eV in the ab plane and 3.95 along c, with a root mean square of 4.18. On their own k-mesh, these sums have 0.48 states per eV and atom at the Fermi level.", "The resistivity times λ is 15.2 × 10⁻¹⁶ Ω m² in the ab plane and 16.6 along c, with a harmonic mean of 15.7."]}, "run_times": {"this_property": ["r²SCAN single point with band energies, 2 runs (6 atoms, 432 k-points): 17 s (bands at 77 k-points) and 22 s (bands at 189 k-points) on 4 vCPUs (AMD EPYC).", "r²SCAN single point with band energies, 3 runs (6 atoms, 432 k-points): from 12 s (bands at 320 k-points) to 15 s (bands at 489 k-points) on 16 vCPUs (AMD EPYC), summing to 39 s.", "BoltzTraP2, band interpolation and Boltzmann transport, 3 runs (6 atoms, 4 bands): from 6 s (489 irreducible k-points) to 7 s (189 irreducible k-points) on 4 vCPUs (Intel Xeon), summing to 20 s.", "Together these used 14 vCPU-minutes."]}}